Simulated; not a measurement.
{"material": "P-42₁m BaS₃(100) on P6₃mc CdS(10-10)", "family": "junctions of semiconductors and insulators", "design": {"substrate": "CdS", "film": "BaS3", "fit": 1}, "method": "One abrupt interface between two stoichiometric slabs in vacuum, at 0 K, with the film strained to the substrate. Indices are on the axes of each space group's standard setting. Each crystal was relaxed beforehand in r²SCAN+rVV10 in VASP. The learned potential PET-MAD ranked its faces and endings, and with D3 chose the arrangement, and but for magnetic metals and some other magnets set the film's thinning and inner displacements and each slab's far face, which DFT holds as they are. r²SCAN+rVV10 in our DFT code (PAW, 480 eV, dipole correction) relaxed up to 6 Å on each side of the interface, and the same atoms of each slab alone, for up to three pairs of endings. The values are those of the pair with the highest work of separation less the cost of its two cuts, which is the potential's less what the bare slabs gain in DFT. Band edges are those of the unstrained bulk crystals in HSE06, plus any spin–orbit shift from r²SCAN in VASP, lined up by the atoms' potentials in each slab's middle, and followed to the interface along any field there.", "check_against_measurements": {"summary": "The valence offsets were compared with published measurements on 103 pairs, whatever face was measured, and the conduction offsets on 40, many of them derived from measured gaps. They were 0.91 and 0.93 eV off (root mean square). Half of the valence offsets were within 0.38 eV, but 19 missed by over 1 eV, and the worst by 3.9 eV. Sorted afterwards, those with a face that is said to be made neutral by a partly filled plane, or with a warning of a field, did no better than predicting no change, and those with a gap of over 6 eV were about 1.2 eV off. The work and the dipole are unchecked. About a fifth of the library was added after this comparison: most of its magnets, ordered alloys and semimetals, every crystal of over 24 atoms, and those with Pr, Nd or a noble gas.", "properties": {"valence offset": {"bar": "missed, with a mean error in a change of 0.92 eV, against a bar of 0.35 and 1.76 for predicting no change", "least_change_taken_as_resolved": "0.95 eV"}, "conduction offset": {"bar": "missed, with a mean error in a change of 0.70 eV, against a bar of 0.35 and 1.42 for predicting no change", "least_change_taken_as_resolved": "0.95 eV"}}}, "warnings": ["Nothing tests how far the two crystals would react in time, or whether this interface could be grown. Other faces, endings or oxygen contents can give very different values."], "substrate": {"formula": "CdS", "space_group": "P6_3mc", "lattice_lengths_A": [4.149, 4.149, 6.761], "face": "(10-10)", "cells_in_the_ending": 1, "outer_planes_before_relaxing": "CdS, CdS at 1.2 Å", "on_the_relaxed_bare_face": "each element's outermost atom lies at a depth of 0.0 Å for S and 0.7 Å for Cd", "hse06_gap_eV": 2.19, "r2scan_rvv10_gap_without_spin_orbit_coupling_eV": 1.59, "spin_orbit_coupling_included": true, "bare_ionisation_energy_eV": 6.74, "bare_electron_affinity_eV": 4.54}, "film": {"formula": "BaS3", "space_group": "P-42_1m", "lattice_lengths_A": [6.869, 6.869, 4.164], "face": "(100)", "cells_in_the_ending": 1, "outer_planes_before_relaxing": "S, BaS at 1.2 Å, S at 2.5 Å", "on_the_relaxed_bare_face": "each element's outermost atom lies at a depth of 0.0 Å for S and 1.5 Å for Ba", "note": "The lattice lengths are the unstrained crystal's, and the bare levels the strained film's.", "hse06_gap_eV": 2.45, "r2scan_rvv10_gap_without_spin_orbit_coupling_eV": 1.77, "spin_orbit_coupling_included": true, "bare_ionisation_energy_eV": 5.91, "bare_electron_affinity_eV": 3.46}, "fit": "1 cell of BaS₃(100) on 1 of CdS(10-10), with [001] along [1-210], in 28.1 Å² and 48 atoms; the film is strained by −0.4% and −1.6% in the plane and +0.9% along its normal", "values": {"valence_offset_eV": 0.48, "conduction_offset_eV": 0.74, "work_of_separation_J_per_m2": 0.94, "shortest_distance_across_A": 2.56, "interface_dipole_eV": -0.35, "alignment": "staggered (type II), with the lower conduction edge in CdS and the higher valence edge in BaS₃"}, "standard_errors": {}, "definitions": {"valence_offset_eV": "The film's valence edge less the substrate's.", "conduction_offset_eV": "The film's conduction edge less the substrate's.", "work_of_separation_J_per_m2": "The energy to part the interface into two relaxed slabs, with the film still strained.", "shortest_distance_across_A": "The shortest distance between an atom of the substrate and one of the film.", "interface_dipole_eV": "How far joining raises the film's levels against the substrate's, from where a common vacuum level puts them."}, "search": ["the learned potential PET-MAD, with D3's dispersion, relaxed 32 placings, and has a work of separation of 0.91 J/m² for this one", "CdS ends, before relaxing and in one cell of its face, in CdS, CdS at 1.2 Å", "BaS₃ ends, before relaxing and in one cell of its face, in S, BaS at 1.2 Å, S at 2.5 Å"], "other_endings": [], "bonding": "shortest distance across 2.56 Å (S–Cd, the film's atom first); contacts within 1.17 times their covalent radii and 0.7 Å of both atoms' shortest: S–Cd 3.6 per nm² at 2.56 Å, Ba–S 7.1 per nm² at 3.43–3.58 Å, Ba–Cd 3.6 per nm² at 4.08 Å", "structure": {"cell_A": [[4.149, 0.0, 0.0], [0.0, 6.761, 0.0], [0.0, 0.0, 56.0]], "symbols": "Cd S Cd S Cd S Cd S Cd S Cd S Cd S Cd S Cd S Cd S Cd S Cd S S Ba S S S Ba S S S Ba S S S Ba S S S Ba S S S Ba S S", "substrate_atoms": 24, "positions_from_the_learned_potential_A": [[2.08, 6.3, 8.27], [2.07, 4.02, 7.51], [0.0, 3.36, 8.75], [0.0, 0.77, 8.9], [0.0, 6.71, 11.32], [0.0, 4.18, 11.22], [2.07, 3.38, 12.45], [2.07, 0.84, 12.45], [2.07, 0.0, 14.84], [2.07, 4.22, 14.84], [0.0, 3.38, 16.04], [0.0, 0.84, 16.04], [4.15, 0.0, 18.43], [4.15, 4.22, 18.43], [2.07, 3.38, 19.63], [2.07, 0.84, 19.63], [2.07, 0.0, 22.03], [2.07, 4.22, 22.03], [4.15, 3.34, 23.15], [0.0, 0.8, 23.28], [0.03, 0.0, 25.7], [0.0, 4.21, 25.51], [2.09, 3.24, 26.58], [2.1, 0.77, 27.04], [2.06, 1.41, 48.49], [4.06, 3.34, 47.0], [3.18, 0.15, 47.32], [2.06, 5.65, 46.05], [1.92, 2.16, 44.91], [4.06, 6.74, 43.72], [0.79, 3.38, 43.67], [1.92, 4.62, 42.46], [2.1, 1.24, 41.47], [4.1, 3.38, 40.23], [3.21, 6.76, 40.23], [2.1, 5.52, 38.99], [1.92, 2.13, 38.0], [4.08, 6.76, 36.76], [0.81, 3.38, 36.77], [1.92, 4.62, 35.53], [2.1, 1.24, 34.54], [4.09, 3.41, 33.28], [3.22, 0.02, 33.28], [2.1, 5.58, 32.01], [1.9, 2.13, 31.11], [4.06, 0.11, 29.74], [0.75, 3.38, 29.91], [1.91, 4.62, 28.74]], "relaxed_positions_A": [[2.08, 6.3, 8.27], [2.07, 4.02, 7.51], [0.0, 3.36, 8.75], [0.0, 0.77, 8.9], [0.0, 6.71, 11.32], [0.0, 4.18, 11.22], [2.07, 3.38, 12.45], [2.07, 0.84, 12.45], [2.07, 0.0, 14.84], [2.07, 4.22, 14.84], [0.0, 3.38, 16.04], [0.0, 0.84, 16.04], [4.15, 0.0, 18.43], [4.15, 4.22, 18.43], [2.07, 3.38, 19.63], [2.07, 0.84, 19.63], [2.07, 0.0, 22.03], [2.07, 4.22, 22.03], [4.15, 3.34, 23.16], [0.0, 0.8, 23.28], [0.04, 0.0, 25.71], [0.01, 4.21, 25.51], [2.1, 3.24, 26.58], [2.11, 0.78, 27.05], [2.06, 1.42, 48.49], [4.06, 3.34, 47.01], [3.18, 0.15, 47.32], [2.06, 5.65, 46.05], [1.92, 2.16, 44.91], [4.06, 6.75, 43.72], [0.79, 3.39, 43.67], [1.92, 4.62, 42.46], [2.1, 1.25, 41.47], [4.09, 3.38, 40.23], [3.21, 6.76, 40.23], [2.1, 5.52, 38.99], [1.92, 2.13, 38.0], [4.08, 6.76, 36.76], [0.81, 3.38, 36.77], [1.92, 4.62, 35.53], [2.1, 1.25, 34.54], [4.08, 3.42, 33.3], [3.23, 0.04, 33.28], [2.1, 5.59, 32.02], [1.89, 2.15, 31.11], [4.06, 0.09, 29.79], [0.74, 3.38, 29.91], [1.89, 4.62, 28.73]], "largest_force_eV_per_A": 0.039}, "run_times": ["structure search with the learned potential PET-MAD and D3 (48 atoms): 144 s on 16 vCPUs (AMD EPYC).", "r²SCAN+rVV10 potentials and edges of a bulk crystal in our DFT code, 2 runs (4 to 8 atoms): 5 to 10 s each on 16 vCPUs (Intel Xeon).", "HSE06 band edges of a bulk crystal in our DFT code, 2 runs (4 to 8 atoms): 15 to 23 s each on 16 vCPUs (Intel Xeon).", "r²SCAN+rVV10 relaxation of a slab in our DFT code, 3 runs (24 to 48 atoms): 16 to 139 s each on 16 vCPUs (AMD EPYC, Intel Xeon).", "r²SCAN+rVV10 single point of a slab in our DFT code, 3 runs (24 to 48 atoms): 14 to 49 s each on 16 vCPUs (AMD EPYC, Intel Xeon)."]}